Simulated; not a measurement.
{"material": "Fm-3m Pd(110) on Pna2₁ MgGeN₂(010)", "family": "metals on semiconductors and insulators", "design": {"substrate": "MgGeN2", "film": "Pd", "fit": 1}, "method": "One abrupt interface between two stoichiometric slabs in vacuum, at 0 K, with the film strained to the substrate. Each crystal was relaxed beforehand in r²SCAN+rVV10 in VASP. The learned potential PET-MAD ranked its faces and endings, and with D3 chose the arrangement, and but for a ferromagnet set the film's thinning and inner displacements and each slab's far face, which DFT holds as they are. r²SCAN+rVV10 in our DFT code (PAW, 480 eV, dipole correction) relaxed up to 6 Å on each side of the interface, and the same atoms of each slab alone, for up to three pairs of endings. The values are those of the pair with the highest work of separation less what its two cuts cost in the potential. Band edges are those of the unstrained bulk crystals in HSE06, plus any spin–orbit shift from r²SCAN in VASP, lined up by the atoms' potentials in each slab's middle, and followed to the interface along any field there.", "check_against_measurements": {"summary": "The barriers were compared with published measurements on 249 pairs, whatever face was measured and with a pair's two barriers related by its measured gap, and were 0.45 eV off for electrons and 0.53 for holes (root mean square), with the largest misses on wide gaps. Their differences between two substrates under one metal beat predicting none, though for electrons only narrowly without the gaps of over 5 eV, but those between two metals on one substrate didn't: they were 0.44 eV off against 0.38, though 70% of those measured at 0.2 eV or more had the right sign. The works were compared with those of 62 pairs, mostly from liquid drops on ceramics or glass and then raised by 28% (the median by which the solid metals' calculated surface energies exceed their liquids' measured surface tensions), and were 0.76 J/m² too high on average, most of all on nitrides, SiC and diamond, and their differences were worse than predicting none (1.04 against 0.54 J/m²). The dipole is unchecked. Where two metals' barriers were calculated to differ by 0.65 eV or more, the measured difference was typically a third of that, so a ranking of metals is the calculation's, and may not hold in real contacts. The 25 electron barriers that were calculated at 0.6 eV or less, with 1.5 eV or more for holes, were 0.5 eV too low on average. About a fifth of the library was added after this comparison: most of its magnets, ordered alloys and semimetals, every crystal of over 24 atoms, and those with Pr, Nd or a noble gas. Eleven electron barriers with those metals, seven of them Cr's, were then 0.77 eV off, or 0.43 without Cr on BN, which was 2.2 eV too low. Three more were stopped unfinished.", "properties": {"electron barrier": {"bar": "missed, with an error in a change of substrate of 0.63 eV, against a bar of 0.40 and 1.31 for predicting no change", "least_change_taken_as_resolved": "0.65 eV"}, "hole barrier": {"bar": "missed, with an error in a change of substrate of 0.80 eV, against a bar of 0.40 and 1.71 for predicting no change", "least_change_taken_as_resolved": "0.8 eV"}}, "failed": {"a barrier's change between two metals on one substrate": "an error of 0.44 eV, against a bar of 0.40 and 0.38 for predicting no change", "work of separation": "an error in a change of 1.04 J/m², against a bar of 0.45 and 0.54 for predicting no change"}}, "known_limit": "Against measurements of liquid metals on crystals with a gap, this method's works of separation did worse than predicting no change. They are those of ideal, clean faces, and can be many times the measured ones, above all on diamond, SiC and nitrides. Where a line on other endings gives only their values, their warnings weren't printed. Such an ending may have a field, charge in its bands, next to no gap or rearranged atoms, as about half of those in a test of junctions did.", "warnings": ["Nothing tests whether the two crystals would react, or whether this interface could be grown. Other faces, endings or oxygen contents can give very different values."], "substrate": {"formula": "MgGeN2", "space_group": "Pna2_1", "lattice_lengths_A": [5.491, 6.593, 5.162], "face": "(010)", "cells_in_the_ending": 1, "outer_planes_before_relaxing": "MgGeN₂, MgGeN₂ at 1.8 Å", "hse06_gap_eV": 4.17, "spin_orbit_coupling_included": true, "bare_ionisation_energy_eV": 6.53, "bare_electron_affinity_eV": 2.37}, "film": {"formula": "Pd", "space_group": "Fm-3m", "lattice_lengths_A": [3.897, 3.897, 3.897], "face": "(110)", "cells_in_the_ending": 1, "outer_planes_before_relaxing": "Pd, Pd at 1.4 Å, Pd at 2.8 Å", "bare_work_function_eV": 4.89}, "fit": "8 cells of Pd(110) on 3 of MgGeN₂(010), with [1-10] along [100], in 85.0 Å² and 216 atoms; the film is strained by −0.4% and −0.7% in the plane and +0.9% along its normal", "values": {"electron_barrier_eV": 2.11, "hole_barrier_eV": 2.06, "work_of_separation_J_per_m2": 2.26, "shortest_distance_across_A": 2.05, "interface_dipole_eV": 0.42}, "standard_errors": {}, "definitions": {"electron_barrier_eV": "The substrate's conduction edge less the Fermi level.", "hole_barrier_eV": "The Fermi level less the substrate's valence edge.", "work_of_separation_J_per_m2": "The energy to part the interface into two relaxed slabs, with the film still strained.", "shortest_distance_across_A": "The shortest distance between an atom of the substrate and one of the film.", "interface_dipole_eV": "How far joining raises the film's levels against the substrate's, from where a common vacuum level puts them."}, "search": ["the learned potential PET-MAD, with D3's dispersion, relaxed 32 placings of 2 pairs of endings, and has a work of separation of 2.31 J/m² for this one", "MgGeN₂ ends, before relaxing and in one cell of its face, in MgGeN₂, MgGeN₂ at 1.8 Å"], "other_endings": ["in the same DFT with MgGeN₂ ending in another arrangement of the same planes, which ranks 0.13 J/m² behind: electron barrier 2.07 eV, hole barrier 2.10 eV, dipole +0.49 eV and work of separation 2.23 J/m²"], "bonding": "shortest distance across 2.05 Å (Pd–N, the film's atom first); contacts within 1.17 times their covalent radii and 0.7 Å of both atoms' shortest: Pd–N 7.1 per nm² at 2.05–2.17 Å, Pd–Ge 4.7 per nm² at 2.32–2.56 Å, Pd–Mg 3.5 per nm² at 2.44–2.66 Å", "structure": {"cell_A": [[0.0, 5.491, 0.0], [-15.485, 0.0, 0.0], [0.0, 0.0, 44.8]], "symbols": "N Ge Mg N N Mg Ge N N Ge Mg N N Mg Ge N N Ge Mg N N Mg Ge N N Ge Mg N N Mg Ge N N Ge Mg N N Mg Ge N N Ge Mg N N Mg Ge N N Ge Mg N N Mg Ge N N Ge Mg N N Mg Ge N N Ge Mg N N Mg Ge N N Ge Mg N N Mg Ge N N Ge Mg N N Mg Ge N N Ge Mg N N Mg Ge N N Ge Mg N N Mg Ge N N Ge Mg N N Mg Ge N N Ge Mg N N Mg Ge N N Ge Mg N N Mg Ge N N Ge Mg N N Mg Ge N N Ge Mg N N Mg Ge N Pd Pd Pd Pd Pd Pd Pd Pd Pd Pd Pd Pd Pd Pd Pd Pd Pd Pd Pd Pd Pd Pd Pd Pd Pd Pd Pd Pd Pd Pd Pd Pd Pd Pd Pd Pd Pd Pd Pd Pd Pd Pd Pd Pd Pd Pd Pd Pd Pd Pd Pd Pd Pd Pd Pd Pd Pd Pd Pd Pd Pd Pd Pd Pd Pd Pd Pd Pd Pd Pd Pd Pd", "substrate_atoms": 144, "positions_from_the_learned_potential_A": [[-7.24, 2.25, 6.85], [-7.86, 0.68, 7.29], [-5.24, 2.25, 7.01], [-9.62, 0.36, 7.13], [-7.04, 5.14, 8.53], [-7.75, 3.25, 8.58], [-5.18, 5.09, 8.64], [-9.85, 3.3, 8.75], [-9.84, 0.56, 10.16], [-5.21, 2.35, 10.28], [-7.74, 0.47, 10.33], [-7.06, 2.43, 10.4], [-9.64, 3.08, 11.81], [-5.16, 5.02, 11.92], [-7.78, 3.15, 11.94], [-7.25, 4.94, 12.05], [-7.25, 2.2, 13.46], [-7.78, 0.4, 13.57], [-5.16, 2.28, 13.59], [-9.64, 0.33, 13.7], [-7.06, 5.16, 15.11], [-7.74, 3.21, 15.21], [-5.2, 5.09, 15.23], [-9.84, 3.3, 15.35], [-9.84, 0.55, 16.75], [-5.2, 2.34, 16.87], [-7.74, 0.47, 16.89], [-7.06, 2.42, 16.99], [-9.64, 3.08, 18.41], [-5.16, 5.02, 18.51], [-7.78, 3.15, 18.53], [-7.25, 4.94, 18.64], [-7.25, 2.2, 20.05], [-7.78, 0.4, 20.17], [-5.16, 2.28, 20.18], [-9.63, 0.33, 20.29], [-7.05, 5.17, 21.69], [-7.73, 3.23, 21.77], [-5.19, 5.08, 21.82], [-9.82, 3.28, 21.92], [-9.89, 0.53, 23.34], [-5.17, 2.32, 23.44], [-7.81, 0.51, 23.44], [-7.03, 2.4, 23.52], [-9.65, 3.09, 24.92], [-5.3, 5.03, 25.04], [-7.82, 3.27, 24.89], [-7.33, 5.0, 25.12], [-2.08, 2.25, 6.85], [-2.7, 0.68, 7.29], [-0.08, 2.25, 7.01], [-4.45, 0.36, 7.13], [-1.88, 5.14, 8.53], [-2.59, 3.25, 8.58], [-0.02, 5.09, 8.64], [-4.69, 3.3, 8.75], [-4.67, 0.56, 10.16], [-0.05, 2.35, 10.28], [-2.58, 0.47, 10.33], [-1.9, 2.43, 10.4], [-4.48, 3.08, 11.81], [-0.0, 5.02, 11.92], [-2.62, 3.15, 11.94], [-2.09, 4.94, 12.05], [-2.09, 2.2, 13.46], [-2.62, 0.4, 13.57], [-0.0, 2.28, 13.59], [-4.48, 0.33, 13.7], [-1.9, 5.16, 15.11], [-2.58, 3.21, 15.21], [-0.04, 5.09, 15.23], [-4.67, 3.3, 15.35], [-4.67, 0.55, 16.75], [-0.04, 2.34, 16.87], [-2.58, 0.47, 16.89], [-1.9, 2.42, 16.99], [-4.48, 3.08, 18.41], [-0.0, 5.02, 18.51], [-2.62, 3.15, 18.53], [-2.09, 4.94, 18.64], [-2.09, 2.2, 20.05], [-2.62, 0.4, 20.17], [-0.0, 2.28, 20.18], [-4.47, 0.33, 20.29], [-1.91, 5.21, 21.74], [-2.57, 3.23, 21.83], [-0.05, 5.1, 21.85], [-4.66, 3.3, 21.93], [-4.66, 0.54, 23.33], [-0.05, 2.35, 23.48], [-2.57, 0.5, 23.62], [-1.89, 2.47, 23.65], [-4.43, 3.14, 24.91], [-14.66, 5.2, 25.2], [-2.55, 3.23, 25.22], [-2.41, 5.09, 25.52], [-12.4, 2.25, 6.85], [-13.03, 0.68, 7.29], [-10.4, 2.25, 7.01], [-14.78, 0.36, 7.13], [-12.2, 5.14, 8.53], [-12.92, 3.25, 8.58], [-10.34, 5.09, 8.64], [-15.01, 3.3, 8.75], [-15.0, 0.56, 10.16], [-10.37, 2.35, 10.28], [-12.9, 0.47, 10.33], [-12.23, 2.43, 10.4], [-14.8, 3.08, 11.81], [-10.32, 5.02, 11.92], [-12.94, 3.15, 11.94], [-12.42, 4.94, 12.05], [-12.42, 2.2, 13.46], [-12.94, 0.4, 13.57], [-10.32, 2.28, 13.59], [-14.8, 0.33, 13.7], [-12.22, 5.16, 15.11], [-12.9, 3.21, 15.21], [-10.36, 5.09, 15.23], [-15.0, 3.3, 15.35], [-15.0, 0.55, 16.75], [-10.36, 2.34, 16.87], [-12.9, 0.47, 16.89], [-12.22, 2.42, 16.99], [-14.8, 3.08, 18.41], [-10.32, 5.02, 18.51], [-12.94, 3.15, 18.53], [-12.42, 4.94, 18.64], [-12.42, 2.2, 20.05], [-12.94, 0.4, 20.17], [-10.32, 2.28, 20.18], [-14.8, 0.33, 20.3], [-12.2, 5.13, 21.65], [-12.94, 3.22, 21.78], [-10.36, 5.06, 21.81], [-15.03, 3.31, 21.96], [-14.96, 0.58, 23.34], [-10.38, 2.32, 23.43], [-12.82, 0.49, 23.36], [-12.23, 2.41, 23.51], [-14.79, 3.07, 25.01], [-10.33, 5.03, 25.17], [-12.91, 3.1, 25.07], [-12.53, 4.93, 25.08], [-12.09, 5.3, 37.95], [-10.15, 1.18, 36.66], [-12.09, 5.3, 35.25], [-10.15, 1.18, 33.86], [-12.09, 5.3, 32.51], [-10.15, 1.17, 31.11], [-12.16, 5.29, 29.71], [-10.16, 1.09, 28.39], [-12.18, 5.24, 27.08], [-8.22, 5.3, 37.95], [-6.28, 1.18, 36.66], [-8.22, 5.3, 35.25], [-6.28, 1.18, 33.86], [-8.22, 5.3, 32.51], [-6.28, 1.18, 31.1], [-8.17, 5.27, 29.69], [-6.2, 1.16, 28.23], [-8.15, 5.27, 26.98], [-4.34, 5.3, 37.95], [-2.41, 1.18, 36.66], [-4.35, 5.3, 35.25], [-2.41, 1.18, 33.86], [-4.35, 5.3, 32.51], [-2.42, 1.19, 31.15], [-4.36, 5.31, 29.74], [-2.34, 1.32, 28.5], [-3.92, 5.37, 27.02], [-0.47, 5.3, 37.95], [-14.02, 1.18, 36.66], [-0.48, 5.3, 35.25], [-14.02, 1.18, 33.86], [-0.48, 5.3, 32.51], [-14.02, 1.18, 31.11], [-0.45, 5.32, 29.75], [-14.21, 1.16, 28.18], [-0.92, 5.39, 26.89], [-12.09, 2.55, 37.95], [-10.15, 3.93, 36.66], [-12.09, 2.56, 35.25], [-10.15, 3.93, 33.86], [-12.09, 2.55, 32.51], [-10.15, 3.93, 31.12], [-12.14, 2.54, 29.77], [-10.16, 3.89, 28.38], [-12.07, 2.44, 27.11], [-8.22, 2.55, 37.95], [-6.28, 3.93, 36.66], [-8.22, 2.56, 35.25], [-6.28, 3.93, 33.86], [-8.22, 2.55, 32.51], [-6.28, 3.92, 31.1], [-8.19, 2.53, 29.73], [-6.22, 3.91, 28.25], [-8.32, 2.45, 27.02], [-4.34, 2.55, 37.95], [-2.41, 3.93, 36.66], [-4.35, 2.56, 35.25], [-2.41, 3.93, 33.86], [-4.35, 2.55, 32.51], [-2.42, 3.93, 31.16], [-4.39, 2.56, 29.71], [-2.36, 3.91, 28.51], [-4.27, 2.56, 26.94], [-0.47, 2.55, 37.95], [-14.02, 3.93, 36.66], [-0.48, 2.56, 35.25], [-14.02, 3.93, 33.86], [-0.48, 2.55, 32.51], [-14.02, 3.93, 31.12], [-0.42, 2.57, 29.77], [-14.15, 3.9, 28.26], [-0.58, 2.64, 26.71]], "relaxed_positions_A": [[-7.24, 2.25, 6.85], [-7.86, 0.68, 7.29], [-5.24, 2.25, 7.01], [-9.62, 0.36, 7.13], [-7.04, 5.14, 8.53], [-7.75, 3.25, 8.58], [-5.18, 5.09, 8.64], [-9.85, 3.3, 8.75], [-9.84, 0.56, 10.16], [-5.21, 2.35, 10.28], [-7.74, 0.47, 10.33], [-7.06, 2.43, 10.4], [-9.64, 3.08, 11.81], [-5.16, 5.02, 11.92], [-7.78, 3.15, 11.94], [-7.25, 4.94, 12.05], [-7.25, 2.2, 13.46], [-7.78, 0.4, 13.57], [-5.16, 2.28, 13.59], [-9.64, 0.33, 13.7], [-7.06, 5.16, 15.11], [-7.74, 3.21, 15.21], [-5.2, 5.09, 15.23], [-9.84, 3.3, 15.35], [-9.84, 0.55, 16.75], [-5.2, 2.34, 16.87], [-7.74, 0.47, 16.89], [-7.06, 2.42, 16.99], [-9.64, 3.08, 18.41], [-5.16, 5.02, 18.51], [-7.78, 3.15, 18.53], [-7.25, 4.94, 18.64], [-7.25, 2.2, 20.05], [-7.78, 0.4, 20.17], [-5.16, 2.28, 20.18], [-9.64, 0.33, 20.29], [-7.06, 5.17, 21.7], [-7.73, 3.22, 21.78], [-5.2, 5.08, 21.83], [-9.82, 3.29, 21.91], [-9.89, 0.54, 23.34], [-5.18, 2.31, 23.46], [-7.82, 0.51, 23.46], [-7.04, 2.39, 23.54], [-9.67, 3.13, 24.89], [-5.31, 5.02, 25.06], [-7.85, 3.26, 24.93], [-7.34, 4.99, 25.14], [-2.08, 2.25, 6.85], [-2.7, 0.68, 7.29], [-0.08, 2.25, 7.01], [-4.45, 0.36, 7.13], [-1.88, 5.14, 8.53], [-2.59, 3.25, 8.58], [-0.02, 5.09, 8.64], [-4.69, 3.3, 8.75], [-4.67, 0.56, 10.16], [-0.05, 2.35, 10.28], [-2.58, 0.47, 10.33], [-1.9, 2.43, 10.4], [-4.48, 3.08, 11.81], [-0.0, 5.02, 11.92], [-2.62, 3.15, 11.94], [-2.09, 4.94, 12.05], [-2.09, 2.2, 13.46], [-2.62, 0.4, 13.57], [-0.0, 2.28, 13.59], [-4.48, 0.33, 13.7], [-1.9, 5.16, 15.11], [-2.58, 3.21, 15.21], [-0.04, 5.09, 15.23], [-4.67, 3.3, 15.35], [-4.67, 0.55, 16.75], [-0.04, 2.34, 16.87], [-2.58, 0.47, 16.89], [-1.9, 2.42, 16.99], [-4.48, 3.08, 18.41], [-0.0, 5.02, 18.51], [-2.62, 3.15, 18.53], [-2.09, 4.94, 18.64], [-2.09, 2.2, 20.05], [-2.62, 0.4, 20.17], [-0.0, 2.28, 20.18], [-4.48, 0.32, 20.29], [-1.91, 5.21, 21.75], [-2.57, 3.23, 21.84], [-0.05, 5.1, 21.86], [-4.67, 3.29, 21.95], [-4.67, 0.53, 23.35], [-0.05, 2.35, 23.49], [-2.58, 0.5, 23.63], [-1.89, 2.47, 23.65], [-4.43, 3.13, 24.93], [-14.66, 5.18, 25.22], [-2.55, 3.25, 25.22], [-2.44, 5.1, 25.54], [-12.4, 2.25, 6.85], [-13.03, 0.68, 7.29], [-10.4, 2.25, 7.01], [-14.78, 0.36, 7.13], [-12.2, 5.14, 8.53], [-12.92, 3.25, 8.58], [-10.34, 5.09, 8.64], [-15.01, 3.3, 8.75], [-15.0, 0.56, 10.16], [-10.37, 2.35, 10.28], [-12.9, 0.47, 10.33], [-12.23, 2.43, 10.4], [-14.8, 3.08, 11.81], [-10.32, 5.02, 11.92], [-12.94, 3.15, 11.94], [-12.42, 4.94, 12.05], [-12.42, 2.2, 13.46], [-12.94, 0.4, 13.57], [-10.32, 2.28, 13.59], [-14.8, 0.33, 13.7], [-12.22, 5.16, 15.11], [-12.9, 3.21, 15.21], [-10.36, 5.09, 15.23], [-15.0, 3.3, 15.35], [-15.0, 0.55, 16.75], [-10.36, 2.34, 16.87], [-12.9, 0.47, 16.89], [-12.22, 2.42, 16.99], [-14.8, 3.08, 18.41], [-10.32, 5.02, 18.51], [-12.94, 3.15, 18.53], [-12.42, 4.94, 18.64], [-12.42, 2.2, 20.05], [-12.94, 0.4, 20.17], [-10.32, 2.28, 20.18], [-14.8, 0.33, 20.3], [-12.21, 5.13, 21.65], [-12.95, 3.22, 21.78], [-10.36, 5.07, 21.81], [-15.03, 3.3, 21.96], [-14.96, 0.57, 23.35], [-10.38, 2.33, 23.42], [-12.82, 0.49, 23.37], [-12.23, 2.41, 23.51], [-14.79, 3.07, 25.02], [-10.35, 5.06, 25.16], [-12.9, 3.1, 25.08], [-12.53, 4.94, 25.09], [-12.06, 5.29, 37.99], [-10.13, 1.17, 36.71], [-12.06, 5.29, 35.29], [-10.13, 1.17, 33.91], [-12.07, 5.29, 32.55], [-10.14, 1.16, 31.13], [-12.13, 5.29, 29.72], [-10.13, 1.11, 28.38], [-12.17, 5.24, 27.1], [-8.19, 5.29, 37.99], [-6.26, 1.17, 36.71], [-8.19, 5.29, 35.29], [-6.26, 1.17, 33.91], [-8.19, 5.29, 32.55], [-6.26, 1.17, 31.14], [-8.16, 5.28, 29.72], [-6.17, 1.15, 28.3], [-8.11, 5.25, 27.02], [-4.32, 5.29, 37.99], [-2.39, 1.17, 36.71], [-4.32, 5.29, 35.29], [-2.39, 1.17, 33.91], [-4.32, 5.29, 32.55], [-2.39, 1.19, 31.19], [-4.32, 5.31, 29.78], [-2.33, 1.31, 28.53], [-3.93, 5.36, 27.08], [-0.45, 5.29, 37.99], [-14.0, 1.17, 36.71], [-0.45, 5.29, 35.29], [-14.0, 1.17, 33.91], [-0.45, 5.29, 32.55], [-14.0, 1.17, 31.14], [-0.43, 5.32, 29.78], [-14.2, 1.16, 28.22], [-0.92, 5.4, 26.9], [-12.06, 2.55, 37.99], [-10.13, 3.92, 36.71], [-12.06, 2.55, 35.29], [-10.13, 3.92, 33.91], [-12.07, 2.55, 32.55], [-10.14, 3.92, 31.14], [-12.12, 2.54, 29.8], [-10.13, 3.89, 28.39], [-12.09, 2.46, 27.16], [-8.19, 2.55, 37.99], [-6.26, 3.92, 36.71], [-8.19, 2.55, 35.29], [-6.26, 3.92, 33.91], [-8.19, 2.55, 32.55], [-6.26, 3.92, 31.15], [-8.16, 2.53, 29.79], [-6.19, 3.91, 28.32], [-8.21, 2.45, 27.1], [-4.32, 2.55, 37.99], [-2.39, 3.92, 36.71], [-4.32, 2.55, 35.29], [-2.39, 3.92, 33.91], [-4.32, 2.55, 32.55], [-2.39, 3.93, 31.2], [-4.35, 2.57, 29.75], [-2.33, 3.91, 28.54], [-4.25, 2.56, 26.96], [-0.45, 2.55, 37.99], [-14.0, 3.92, 36.71], [-0.45, 2.55, 35.29], [-14.0, 3.92, 33.91], [-0.45, 2.55, 32.55], [-14.0, 3.93, 31.16], [-0.4, 2.57, 29.81], [-14.14, 3.9, 28.3], [-0.57, 2.65, 26.73]], "largest_force_eV_per_A": 0.019}, "run_times": ["structure search with the learned potential PET-MAD and D3 (216 atoms): 509 s on 16 vCPUs (AMD EPYC).", "r²SCAN+rVV10 potentials and edges of a bulk crystal in our DFT code (16 atoms): 9 s on 16 vCPUs (AMD EPYC).", "HSE06 band edges of a bulk crystal in our DFT code (16 atoms): 14 s on 16 vCPUs (AMD EPYC).", "r²SCAN+rVV10 relaxation of a slab in our DFT code, 5 runs (72 to 216 atoms): 113 to 1,549 s each on 16 vCPUs (AMD EPYC, Intel Xeon).", "r²SCAN+rVV10 single point of a slab in our DFT code, 5 runs (72 to 216 atoms): 216 to 834 s each on 16 vCPUs (AMD EPYC, Intel Xeon)."]}